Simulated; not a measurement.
{"series": "On α-AlF₃(01-12) with one added AlF₃ unit, one Al atom takes 1 of a neutral base", "what_changes": "the ligand", "about": "These values are gathered from the members' own records, and the series may have further members that aren't given here. A pair of members is compared in the methods that have both. The methods disagree on it if two put it in opposite orders, each by more than any stated margin, and it's otherwise too close to tell if one is within that margin. Signs are counted likewise. A percentage is null where the mean size is within the margin. Agreement between methods doesn't show that they're right.", "quantities": [{"quantity": "the energy to take up the last ligand, in eV", "methods_and_checks": ["A model of a step in thermal atomic layer etching. Materials and reagents are varied systematically, so this pair needn't be a known or workable etch. Each value is the energy of its equation's right side less the left, so a large positive one is a very unfavourable step. What isn't in square brackets is a gas. Each gas is the one written molecule, though some would condense or form dimers, as those of Al and Ga do strongly. Plane-wave PAW DFT, with no zero-point terms. Learned potentials proposed the structures, r²SCAN+rVV10 converged them, and any other method is a single point on those. RPBE has no dispersion term, so can put a state that dispersion binds, as it does a large adsorbed molecule, far too high. This sort of step hasn't been checked against measurements on surfaces. With two or more ligands on the atom, one search alone can miss a far lower form. "], "members": [{"member": "CH₃CN", "note": "[surface] + CH₃CN → [Al with 1 CH₃CN]. By a learned potential, the surface with 1 CH₃CN on its Al atom is metastable by about 0.8 eV.", "r²SCAN+rVV10": -1.15, "HSE06-D3(BJ)": -1.07, "rev-vdW-DF2": -1.13, "RPBE": -0.63, "ωB97M-V": -1.1}, {"member": "CO", "note": "[surface] + CO → [Al with 1 CO]. With 1 CO, the Al atom has moved 2.4 Å from its site. By a learned potential, the surface with 1 CO on its Al atom is metastable by about 0.8 eV.", "r²SCAN+rVV10": 0.0, "HSE06-D3(BJ)": -0.03, "rev-vdW-DF2": -0.09, "RPBE": -0.09, "ωB97M-V": 0.05}, {"member": "DME", "note": "[surface] + DME → [Al with 1 DME]. DME is 1,2-dimethoxyethane.", "r²SCAN+rVV10": -2.09, "HSE06-D3(BJ)": -1.89, "rev-vdW-DF2": -1.92, "RPBE": -0.85, "ωB97M-V": -2.14}, {"member": "NH₃", "note": "[surface] + NH₃ → [Al with 1 NH₃]. By a learned potential, the surface with 1 NH₃ on its Al atom is metastable by about 0.7 eV.", "r²SCAN+rVV10": -1.55, "HSE06-D3(BJ)": -1.53, "rev-vdW-DF2": -1.55, "RPBE": -1.21, "ωB97M-V": -1.49}, {"member": "NMe₃", "note": "[surface] + NMe₃ → [Al with 1 NMe₃]. NMe₃ is trimethylamine. By a learned potential, the surface with 1 NMe₃ on its Al atom is metastable by about 0.5 eV.", "r²SCAN+rVV10": -1.23, "HSE06-D3(BJ)": -1.21, "rev-vdW-DF2": -1.24, "RPBE": -0.79, "ωB97M-V": -1.27}, {"member": "N₂H₄", "note": "[surface] + N₂H₄ → [Al with 1 N₂H₄]. With 1 N₂H₄, the Al atom has moved 3.1 Å from its site. By a learned potential, the surface with 1 N₂H₄ on its Al atom is metastable by about 0.4 eV.", "r²SCAN+rVV10": -2.26, "HSE06-D3(BJ)": -2.01, "rev-vdW-DF2": -2.09, "RPBE": -1.15, "ωB97M-V": -2.18}, {"member": "PEt₃", "note": "[surface] + PEt₃ → [Al with 1 PEt₃]. PEt₃ is triethylphosphine. By a learned potential, the surface with 1 PEt₃ on its Al atom is metastable by about 0.5 eV.", "r²SCAN+rVV10": -1.38, "HSE06-D3(BJ)": -1.44, "rev-vdW-DF2": -1.35, "RPBE": -0.71, "ωB97M-V": -1.3}, {"member": "PMe₃", "note": "[surface] + PMe₃ → [Al with 1 PMe₃]. PMe₃ is trimethylphosphine. By a learned potential, the surface with 1 PMe₃ on its Al atom is metastable by about 1.0 eV.", "r²SCAN+rVV10": -1.11, "HSE06-D3(BJ)": -1.17, "rev-vdW-DF2": -1.1, "RPBE": -0.68, "ωB97M-V": -1.02}, {"member": "THF", "note": "[surface] + THF → [Al with 1 THF]. With 1 THF, 1 of the surface's own F has gone to a new site, and that state's energy includes this, on which the methods can differ much. THF is tetrahydrofuran. By a learned potential, the surface with 1 THF on its Al atom is metastable by about 0.8 eV.", "r²SCAN+rVV10": -1.16, "HSE06-D3(BJ)": -0.97, "rev-vdW-DF2": -1.05, "RPBE": -0.28, "ωB97M-V": -1.18}, {"member": "TMEDA", "note": "[surface] + TMEDA → [Al with 1 TMEDA]. With 1 TMEDA, the Al atom has moved 2.1 Å from its site. TMEDA is tetramethylethylenediamine.", "r²SCAN+rVV10": -2.77, "HSE06-D3(BJ)": -2.63, "rev-vdW-DF2": -2.59, "RPBE": -1.43, "ωB97M-V": -2.82}, {"member": "en", "note": "[surface] + en → [Al with 1 en]. en is ethylenediamine.", "r²SCAN+rVV10": -3.01, "HSE06-D3(BJ)": -2.95, "rev-vdW-DF2": -2.92, "RPBE": -2.19, "ωB97M-V": -2.96}, {"member": "py", "note": "[surface] + pyridine → [Al with 1 py]. py is pyridine. By a learned potential, the surface with 1 py on its Al atom is metastable by about 0.8 eV.", "r²SCAN+rVV10": -1.41, "HSE06-D3(BJ)": -1.14, "rev-vdW-DF2": -1.21, "RPBE": -0.27, "ωB97M-V": -1.4}], "agreement": {"margin": 0.03, "all methods but RPBE": {"on_each_member's_sign": {"agree": 11, "disagree": 1}, "on_each_pair's_order": {"agree": 59, "disagree": 5, "too_close_to_tell": 2}}, "all methods": {"on_each_member's_sign": {"agree": 11, "disagree": 1}, "on_each_pair's_order": {"agree": 54, "disagree": 10, "too_close_to_tell": 2}}, "HSE06-D3(BJ) against r²SCAN+rVV10": {"on_each_member's_sign": {"agree": 11, "disagree": 0, "too_close_to_tell": 1}, "on_each_pair's_order": {"agree": 60, "disagree": 3, "too_close_to_tell": 3}, "mean_difference": 0.09, "mean_absolute_difference_as_percent_of_the_mean_size": 7.2, "mean_absolute_difference_in_changes_between_members_as_percent_of_their_mean_size": 15.1}, "rev-vdW-DF2 against r²SCAN+rVV10": {"on_each_member's_sign": {"agree": 11, "disagree": 0, "too_close_to_tell": 1}, "on_each_pair's_order": {"agree": 61, "disagree": 1, "too_close_to_tell": 4}, "mean_difference": 0.0733, "mean_absolute_difference_as_percent_of_the_mean_size": 5.6, "mean_absolute_difference_in_changes_between_members_as_percent_of_their_mean_size": 11.7}, "ωB97M-V against r²SCAN+rVV10": {"on_each_member's_sign": {"agree": 11, "disagree": 0, "too_close_to_tell": 1}, "on_each_pair's_order": {"agree": 63, "disagree": 0, "too_close_to_tell": 3}, "mean_difference": 0.0258, "mean_absolute_difference_as_percent_of_the_mean_size": 3.3, "mean_absolute_difference_in_changes_between_members_as_percent_of_their_mean_size": 6.6}, "RPBE against r²SCAN+rVV10": {"on_each_member's_sign": {"agree": 11, "disagree": 0, "too_close_to_tell": 1}, "on_each_pair's_order": {"agree": 54, "disagree": 8, "too_close_to_tell": 4}, "mean_difference": 0.737, "mean_absolute_difference_as_percent_of_the_mean_size": 47.2, "mean_absolute_difference_in_changes_between_members_as_percent_of_their_mean_size": 54.3}}}, {"quantity": "the energy for the atom to leave with its ligands, in eV", "methods_and_checks": ["A model of a step in thermal atomic layer etching. Materials and reagents are varied systematically, so this pair needn't be a known or workable etch. Each value is the energy of its equation's right side less the left, so a large positive one is a very unfavourable step. What isn't in square brackets is a gas. Each gas is the one written molecule, though some would condense or form dimers, as those of Al and Ga do strongly. Plane-wave PAW DFT, with no zero-point terms. Learned potentials proposed the structures, r²SCAN+rVV10 converged them, and any other method is a single point on those. RPBE has no dispersion term, so can put a state that dispersion binds, as it does a large adsorbed molecule, far too high. This sort of step hasn't been checked against measurements on surfaces. With two or more ligands on the atom, one search alone can miss a far lower form. "], "members": [{"member": "CH₃CN", "note": "[Al with 1 CH₃CN] → [vacancy] + AlF₃(CH₃CN). By a learned potential, the surface with 1 CH₃CN on its Al atom is metastable by about 0.8 eV.", "r²SCAN+rVV10": 3.17, "HSE06-D3(BJ)": 2.83, "rev-vdW-DF2": 2.63, "RPBE": 1.31, "ωB97M-V": 3.02}, {"member": "CO", "note": "[Al with 1 CO] → [vacancy] + AlF₃(CO). With 1 CO, the Al atom has moved 2.4 Å from its site. By a learned potential, the surface with 1 CO on its Al atom is metastable by about 0.8 eV.", "r²SCAN+rVV10": 2.76, "HSE06-D3(BJ)": 2.53, "rev-vdW-DF2": 2.3, "RPBE": 1.4, "ωB97M-V": 2.65}, {"member": "DME", "note": "[Al with 1 DME] → [vacancy] + AlF₃(DME).", "r²SCAN+rVV10": 3.83, "HSE06-D3(BJ)": 3.52, "rev-vdW-DF2": 3.29, "RPBE": 1.76, "ωB97M-V": 3.75}, {"member": "NH₃", "note": "[Al with 1 NH₃] → [vacancy] + AlF₃(NH₃). By a learned potential, the surface with 1 NH₃ on its Al atom is metastable by about 0.7 eV.", "r²SCAN+rVV10": 3.18, "HSE06-D3(BJ)": 2.9, "rev-vdW-DF2": 2.7, "RPBE": 1.53, "ωB97M-V": 3.01}, {"member": "NMe₃", "note": "[Al with 1 NMe₃] → [vacancy] + AlF₃(NMe₃). By a learned potential, the surface with 1 NMe₃ on its Al atom is metastable by about 0.5 eV.", "r²SCAN+rVV10": 2.62, "HSE06-D3(BJ)": 2.4, "rev-vdW-DF2": 2.19, "RPBE": 1.1, "ωB97M-V": 2.53}, {"member": "N₂H₄", "note": "[Al with 1 N₂H₄] → [vacancy] + AlF₃(N₂H₄). With 1 N₂H₄, the Al atom has moved 3.1 Å from its site. By a learned potential, the surface with 1 N₂H₄ on its Al atom is metastable by about 0.4 eV.", "r²SCAN+rVV10": 3.85, "HSE06-D3(BJ)": 3.4, "rev-vdW-DF2": 3.22, "RPBE": 1.51, "ωB97M-V": 3.68}, {"member": "PEt₃", "note": "[Al with 1 PEt₃] → [vacancy] + AlF₃(PEt₃). By a learned potential, the surface with 1 PEt₃ on its Al atom is metastable by about 0.5 eV.", "r²SCAN+rVV10": 3.1, "HSE06-D3(BJ)": 2.85, "rev-vdW-DF2": 2.6, "RPBE": 1.17, "ωB97M-V": 2.97}, {"member": "PMe₃", "note": "[Al with 1 PMe₃] → [vacancy] + AlF₃(PMe₃). By a learned potential, the surface with 1 PMe₃ on its Al atom is metastable by about 1.0 eV.", "r²SCAN+rVV10": 2.94, "HSE06-D3(BJ)": 2.7, "rev-vdW-DF2": 2.45, "RPBE": 1.19, "ωB97M-V": 2.81}, {"member": "THF", "note": "[Al with 1 THF] → [vacancy] + AlF₃(THF). With 1 THF, 1 of the surface's own F has gone to a new site, and that state's energy includes this, on which the methods can differ much. By a learned potential, the surface with 1 THF on its Al atom is metastable by about 0.8 eV.", "r²SCAN+rVV10": 2.86, "HSE06-D3(BJ)": 2.48, "rev-vdW-DF2": 2.3, "RPBE": 0.85, "ωB97M-V": 2.75}, {"member": "TMEDA", "note": "[Al with 1 TMEDA] → [vacancy] + AlF₃(TMEDA). With 1 TMEDA, the Al atom has moved 2.1 Å from its site.", "r²SCAN+rVV10": 3.98, "HSE06-D3(BJ)": 3.71, "rev-vdW-DF2": 3.45, "RPBE": 1.93, "ωB97M-V": 3.9}, {"member": "en", "note": "[Al with 1 en] → [vacancy] + AlF₃(en).", "r²SCAN+rVV10": 4.33, "HSE06-D3(BJ)": 4.05, "rev-vdW-DF2": 3.82, "RPBE": 2.47, "ωB97M-V": 4.18}, {"member": "py", "note": "[Al with 1 py] → [vacancy] + AlF₃(py). By a learned potential, the surface with 1 py on its Al atom is metastable by about 0.8 eV.", "r²SCAN+rVV10": 2.92, "HSE06-D3(BJ)": 2.4, "rev-vdW-DF2": 2.23, "RPBE": 0.55, "ωB97M-V": 2.79}], "agreement": {"margin": 0.03, "all methods but RPBE": {"on_each_member's_sign": {"agree": 12, "disagree": 0}, "on_each_pair's_order": {"agree": 58, "disagree": 3, "too_close_to_tell": 5}}, "all methods": {"on_each_member's_sign": {"agree": 12, "disagree": 0}, "on_each_pair's_order": {"agree": 52, "disagree": 8, "too_close_to_tell": 6}}, "HSE06-D3(BJ) against r²SCAN+rVV10": {"on_each_member's_sign": {"agree": 12, "disagree": 0}, "on_each_pair's_order": {"agree": 58, "disagree": 3, "too_close_to_tell": 5}, "mean_difference": -0.314, "mean_absolute_difference_as_percent_of_the_mean_size": 9.5, "mean_absolute_difference_in_changes_between_members_as_percent_of_their_mean_size": 16.2}, "rev-vdW-DF2 against r²SCAN+rVV10": {"on_each_member's_sign": {"agree": 12, "disagree": 0}, "on_each_pair's_order": {"agree": 59, "disagree": 2, "too_close_to_tell": 5}, "mean_difference": -0.53, "mean_absolute_difference_as_percent_of_the_mean_size": 16.1, "mean_absolute_difference_in_changes_between_members_as_percent_of_their_mean_size": 12.7}, "ωB97M-V against r²SCAN+rVV10": {"on_each_member's_sign": {"agree": 12, "disagree": 0}, "on_each_pair's_order": {"agree": 63, "disagree": 0, "too_close_to_tell": 3}, "mean_difference": -0.125, "mean_absolute_difference_as_percent_of_the_mean_size": 3.8, "mean_absolute_difference_in_changes_between_members_as_percent_of_their_mean_size": 5.9}, "RPBE against r²SCAN+rVV10": {"on_each_member's_sign": {"agree": 12, "disagree": 0}, "on_each_pair's_order": {"agree": 53, "disagree": 8, "too_close_to_tell": 5}, "mean_difference": -1.9, "mean_absolute_difference_as_percent_of_the_mean_size": 57.6, "mean_absolute_difference_in_changes_between_members_as_percent_of_their_mean_size": 55.8}}}, {"quantity": "the energy of the whole removal from this site, in eV", "methods_and_checks": ["A model of a step in thermal atomic layer etching. Materials and reagents are varied systematically, so this pair needn't be a known or workable etch. Each value is the energy of its equation's right side less the left, so a large positive one is a very unfavourable step. What isn't in square brackets is a gas. Each gas is the one written molecule, though some would condense or form dimers, as those of Al and Ga do strongly. Plane-wave PAW DFT, with no zero-point terms. Learned potentials proposed the structures, r²SCAN+rVV10 converged them, and any other method is a single point on those. RPBE has no dispersion term, so can put a state that dispersion binds, as it does a large adsorbed molecule, far too high. This sort of step hasn't been checked against measurements on surfaces. With two or more ligands on the atom, one search alone can miss a far lower form. "], "members": [{"member": "CH₃CN", "note": "[surface] + CH₃CN → [vacancy] + AlF₃(CH₃CN).", "r²SCAN+rVV10": 2.02, "HSE06-D3(BJ)": 1.76, "rev-vdW-DF2": 1.5, "RPBE": 0.67, "ωB97M-V": 1.92}, {"member": "CO", "note": "[surface] + CO → [vacancy] + AlF₃(CO).", "r²SCAN+rVV10": 2.77, "HSE06-D3(BJ)": 2.5, "rev-vdW-DF2": 2.21, "RPBE": 1.31, "ωB97M-V": 2.7}, {"member": "DME", "note": "[surface] + DME → [vacancy] + AlF₃(DME).", "r²SCAN+rVV10": 1.74, "HSE06-D3(BJ)": 1.62, "rev-vdW-DF2": 1.37, "RPBE": 0.91, "ωB97M-V": 1.61}, {"member": "NH₃", "note": "[surface] + NH₃ → [vacancy] + AlF₃(NH₃).", "r²SCAN+rVV10": 1.64, "HSE06-D3(BJ)": 1.37, "rev-vdW-DF2": 1.15, "RPBE": 0.32, "ωB97M-V": 1.52}, {"member": "NMe₃", "note": "[surface] + NMe₃ → [vacancy] + AlF₃(NMe₃).", "r²SCAN+rVV10": 1.39, "HSE06-D3(BJ)": 1.19, "rev-vdW-DF2": 0.95, "RPBE": 0.31, "ωB97M-V": 1.26}, {"member": "N₂H₄", "note": "[surface] + N₂H₄ → [vacancy] + AlF₃(N₂H₄).", "r²SCAN+rVV10": 1.59, "HSE06-D3(BJ)": 1.39, "rev-vdW-DF2": 1.13, "RPBE": 0.36, "ωB97M-V": 1.51}, {"member": "PEt₃", "note": "[surface] + PEt₃ → [vacancy] + AlF₃(PEt₃).", "r²SCAN+rVV10": 1.72, "HSE06-D3(BJ)": 1.41, "rev-vdW-DF2": 1.25, "RPBE": 0.46, "ωB97M-V": 1.67}, {"member": "PMe₃", "note": "[surface] + PMe₃ → [vacancy] + AlF₃(PMe₃).", "r²SCAN+rVV10": 1.83, "HSE06-D3(BJ)": 1.52, "rev-vdW-DF2": 1.35, "RPBE": 0.5, "ωB97M-V": 1.79}, {"member": "THF", "note": "[surface] + THF → [vacancy] + AlF₃(THF).", "r²SCAN+rVV10": 1.7, "HSE06-D3(BJ)": 1.51, "rev-vdW-DF2": 1.25, "RPBE": 0.57, "ωB97M-V": 1.57}, {"member": "TMEDA", "note": "[surface] + TMEDA → [vacancy] + AlF₃(TMEDA).", "r²SCAN+rVV10": 1.21, "HSE06-D3(BJ)": 1.08, "rev-vdW-DF2": 0.86, "RPBE": 0.49, "ωB97M-V": 1.08}, {"member": "en", "note": "[surface] + en → [vacancy] + AlF₃(en).", "r²SCAN+rVV10": 1.32, "HSE06-D3(BJ)": 1.1, "rev-vdW-DF2": 0.9, "RPBE": 0.28, "ωB97M-V": 1.22}, {"member": "py", "note": "[surface] + pyridine → [vacancy] + AlF₃(py).", "r²SCAN+rVV10": 1.51, "HSE06-D3(BJ)": 1.25, "rev-vdW-DF2": 1.02, "RPBE": 0.28, "ωB97M-V": 1.39}], "agreement": {"margin": 0.03, "all methods but RPBE": {"on_each_member's_sign": {"agree": 12, "disagree": 0}, "on_each_pair's_order": {"agree": 59, "disagree": 3, "too_close_to_tell": 4}}, "all methods": {"on_each_member's_sign": {"agree": 12, "disagree": 0}, "on_each_pair's_order": {"agree": 48, "disagree": 11, "too_close_to_tell": 7}}, "HSE06-D3(BJ) against r²SCAN+rVV10": {"on_each_member's_sign": {"agree": 12, "disagree": 0}, "on_each_pair's_order": {"agree": 59, "disagree": 1, "too_close_to_tell": 6}, "mean_difference": -0.228, "mean_absolute_difference_as_percent_of_the_mean_size": 13.4, "mean_absolute_difference_in_changes_between_members_as_percent_of_their_mean_size": 17.2}, "rev-vdW-DF2 against r²SCAN+rVV10": {"on_each_member's_sign": {"agree": 12, "disagree": 0}, "on_each_pair's_order": {"agree": 62, "disagree": 0, "too_close_to_tell": 4}, "mean_difference": -0.458, "mean_absolute_difference_as_percent_of_the_mean_size": 26.9, "mean_absolute_difference_in_changes_between_members_as_percent_of_their_mean_size": 16.0}, "ωB97M-V against r²SCAN+rVV10": {"on_each_member's_sign": {"agree": 12, "disagree": 0}, "on_each_pair's_order": {"agree": 63, "disagree": 0, "too_close_to_tell": 3}, "mean_difference": -0.1, "mean_absolute_difference_as_percent_of_the_mean_size": 5.9, "mean_absolute_difference_in_changes_between_members_as_percent_of_their_mean_size": 8.7}, "RPBE against r²SCAN+rVV10": {"on_each_member's_sign": {"agree": 12, "disagree": 0}, "on_each_pair's_order": {"agree": 49, "disagree": 9, "too_close_to_tell": 8}, "mean_difference": -1.17, "mean_absolute_difference_as_percent_of_the_mean_size": 68.4, "mean_absolute_difference_in_changes_between_members_as_percent_of_their_mean_size": 58.4}}}, {"quantity": "the energy of the whole removal from the bulk crystal, in eV", "methods_and_checks": ["A model of a step in thermal atomic layer etching. Materials and reagents are varied systematically, so this pair needn't be a known or workable etch. Each value is the energy of its equation's right side less the left, so a large positive one is a very unfavourable step. What isn't in square brackets is a gas. Each gas is the one written molecule, though some would condense or form dimers, as those of Al and Ga do strongly. Plane-wave PAW DFT, with no zero-point terms. Learned potentials proposed the structures, r²SCAN+rVV10 converged them, and any other method is a single point on those. RPBE has no dispersion term, so can put a state that dispersion binds, as it does a large adsorbed molecule, far too high. This sort of step hasn't been checked against measurements on surfaces. With two or more ligands on the atom, one search alone can miss a far lower form. "], "members": [{"member": "CH₃CN", "note": "[Al's share of the crystal] + CH₃CN → AlF₃(CH₃CN).", "r²SCAN+rVV10": 1.93, "HSE06-D3(BJ)": 1.7, "rev-vdW-DF2": 1.48, "RPBE": 0.67, "ωB97M-V": 1.85}, {"member": "CO", "note": "[Al's share of the crystal] + CO → AlF₃(CO).", "r²SCAN+rVV10": 2.69, "HSE06-D3(BJ)": 2.45, "rev-vdW-DF2": 2.19, "RPBE": 1.3, "ωB97M-V": 2.63}, {"member": "DME", "note": "[Al's share of the crystal] + DME → AlF₃(DME).", "r²SCAN+rVV10": 1.66, "HSE06-D3(BJ)": 1.57, "rev-vdW-DF2": 1.35, "RPBE": 0.91, "ωB97M-V": 1.54}, {"member": "NH₃", "note": "[Al's share of the crystal] + NH₃ → AlF₃(NH₃).", "r²SCAN+rVV10": 1.56, "HSE06-D3(BJ)": 1.32, "rev-vdW-DF2": 1.13, "RPBE": 0.32, "ωB97M-V": 1.46}, {"member": "NMe₃", "note": "[Al's share of the crystal] + NMe₃ → AlF₃(NMe₃).", "r²SCAN+rVV10": 1.31, "HSE06-D3(BJ)": 1.13, "rev-vdW-DF2": 0.93, "RPBE": 0.31, "ωB97M-V": 1.19}, {"member": "N₂H₄", "note": "[Al's share of the crystal] + N₂H₄ → AlF₃(N₂H₄).", "r²SCAN+rVV10": 1.51, "HSE06-D3(BJ)": 1.33, "rev-vdW-DF2": 1.11, "RPBE": 0.36, "ωB97M-V": 1.45}, {"member": "PEt₃", "note": "[Al's share of the crystal] + PEt₃ → AlF₃(PEt₃).", "r²SCAN+rVV10": 1.64, "HSE06-D3(BJ)": 1.36, "rev-vdW-DF2": 1.23, "RPBE": 0.46, "ωB97M-V": 1.61}, {"member": "PMe₃", "note": "[Al's share of the crystal] + PMe₃ → AlF₃(PMe₃).", "r²SCAN+rVV10": 1.75, "HSE06-D3(BJ)": 1.47, "rev-vdW-DF2": 1.33, "RPBE": 0.5, "ωB97M-V": 1.72}, {"member": "THF", "note": "[Al's share of the crystal] + THF → AlF₃(THF).", "r²SCAN+rVV10": 1.62, "HSE06-D3(BJ)": 1.45, "rev-vdW-DF2": 1.23, "RPBE": 0.57, "ωB97M-V": 1.51}, {"member": "TMEDA", "note": "[Al's share of the crystal] + TMEDA → AlF₃(TMEDA).", "r²SCAN+rVV10": 1.12, "HSE06-D3(BJ)": 1.02, "rev-vdW-DF2": 0.84, "RPBE": 0.49, "ωB97M-V": 1.01}, {"member": "en", "note": "[Al's share of the crystal] + en → AlF₃(en).", "r²SCAN+rVV10": 1.24, "HSE06-D3(BJ)": 1.05, "rev-vdW-DF2": 0.88, "RPBE": 0.28, "ωB97M-V": 1.15}, {"member": "py", "note": "[Al's share of the crystal] + pyridine → AlF₃(py).", "r²SCAN+rVV10": 1.42, "HSE06-D3(BJ)": 1.2, "rev-vdW-DF2": 0.99, "RPBE": 0.28, "ωB97M-V": 1.33}], "agreement": {"margin": 0.03, "all methods but RPBE": {"on_each_member's_sign": {"agree": 12, "disagree": 0}, "on_each_pair's_order": {"agree": 58, "disagree": 3, "too_close_to_tell": 5}}, "all methods": {"on_each_member's_sign": {"agree": 12, "disagree": 0}, "on_each_pair's_order": {"agree": 47, "disagree": 11, "too_close_to_tell": 8}}, "HSE06-D3(BJ) against r²SCAN+rVV10": {"on_each_member's_sign": {"agree": 12, "disagree": 0}, "on_each_pair's_order": {"agree": 59, "disagree": 1, "too_close_to_tell": 6}, "mean_difference": -0.2, "mean_absolute_difference_as_percent_of_the_mean_size": 12.3, "mean_absolute_difference_in_changes_between_members_as_percent_of_their_mean_size": 16.6}, "rev-vdW-DF2 against r²SCAN+rVV10": {"on_each_member's_sign": {"agree": 12, "disagree": 0}, "on_each_pair's_order": {"agree": 62, "disagree": 0, "too_close_to_tell": 4}, "mean_difference": -0.397, "mean_absolute_difference_as_percent_of_the_mean_size": 24.5, "mean_absolute_difference_in_changes_between_members_as_percent_of_their_mean_size": 16.0}, "ωB97M-V against r²SCAN+rVV10": {"on_each_member's_sign": {"agree": 12, "disagree": 0}, "on_each_pair's_order": {"agree": 62, "disagree": 0, "too_close_to_tell": 4}, "mean_difference": -0.0833, "mean_absolute_difference_as_percent_of_the_mean_size": 5.1, "mean_absolute_difference_in_changes_between_members_as_percent_of_their_mean_size": 8.7}, "RPBE against r²SCAN+rVV10": {"on_each_member's_sign": {"agree": 12, "disagree": 0}, "on_each_pair's_order": {"agree": 49, "disagree": 9, "too_close_to_tell": 8}, "mean_difference": -1.08, "mean_absolute_difference_as_percent_of_the_mean_size": 66.8, "mean_absolute_difference_in_changes_between_members_as_percent_of_their_mean_size": 58.8}}}]}